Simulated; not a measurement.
{"formula": "Na4SiS4", "space_group": "P-42_1c", "property": "effective masses", "method": {"name": "r²SCAN without spin–orbit coupling or phonons, as the bare bands' conductivity masses, averaged over each edge's carriers at 300 K", "program": "The DFT code and BoltzTraP2 26.3.1", "known_error": "In our tests against HSE06 with spin–orbit coupling, r²SCAN's mean masses were 8% off for the electrons of 12 semiconductors and 13% off for the holes of nine, which were mostly too light."}, "notes": ["A carrier's mass is the harmonic mean over directions.", "The distance to the next band is the least at one k-point, among the states within 0.1 eV of the edge.", "The remaining notes are on the crystal's structure and ground state.", "The gap in r²SCAN is typically 20 to 30% too narrow, by our tests."], "caution": "The crystal's structure or ground state is in some doubt; see the notes after the results.", "values": {"electron_mass_mₑ": 0.33, "electron_masses_by_direction_mₑ": {"in the ab plane": 0.33, "along c": 0.35}, "electron_density_of_states_mass_mₑ": 0.33, "effective_density_of_conduction_states_at_300_K_per_cm3": 4.7e+18, "conduction_bottom_at": "Γ", "distance_to_the_next_conduction_band_eV": 0.22, "hole_mass_mₑ": 2.1, "hole_masses_by_direction_mₑ": {"in the ab plane": 1.9, "along c": 2.8}, "hole_density_of_states_mass_mₑ": 3.3, "effective_density_of_valence_states_at_300_K_per_cm3": 1.5e+20, "valence_top_at": "Γ", "distance_to_the_next_valence_band_eV": 0.0}, "structure": {"cell": {"a": 7.64, "c": 6.801}, "sites": [["Na", "8e", 0.0911, 0.2998, 0.4703], ["Si", "2a", 0, 0, 0], ["S", "8e", 0.0839, 0.7829, 0.8237]], "relaxed_in": "r²SCAN", "starting_structure": "a guess, made by putting other elements into another crystal's structure, and relaxing or resizing it with learned potentials"}, "ground_state": {"method": "r²SCAN", "program": "dft", "energy_above_hull_meV_per_atom": 9, "magnetic_order": "none"}, "notes_on_the_results": {"notes": ["Two bands meet at the valence top, to within 5 meV.", "The remaining notes are on the crystal's structure and ground state.", "The crystal lies 9 meV per atom above another structure of this formula, one built by analogy with a form of Na₄SiSe₄, in space group Pnma."]}, "run_times": {"this_property": ["r²SCAN single point with band energies (18 atoms, 36 k-points, bands at 24 k-points): 11 s on 4 vCPUs (AMD EPYC).", "r²SCAN single point with band energies, 5 runs (18 atoms, 36 k-points): from 11 s (bands at 39 k-points) to 39 s (bands at 320 k-points) on 16 vCPUs, summing to 1.9 min.", "BoltzTraP2, band interpolation and Boltzmann transport (18 atoms, 6 bands, 285 irreducible k-points): 6 s on 4 vCPUs (AMD EPYC).", "Together these used 31 vCPU-minutes."]}}